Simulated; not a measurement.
{"formula": "KBiBeF6", "space_group": "P2_1/m", "property": "band gap", "method": {"name": "HSE06, without phonons or spin–orbit coupling, but for the values that name the coupling", "program": "dft", "known_error": "In our tests on 56 compounds of Tl, Pb or Bi, HSE06 without spin–orbit coupling missed the measured gap by 0.5 eV on average, and was usually too wide."}, "notes": ["The change that spin–orbit coupling makes to the gap is from HSE06 made self-consistent with it.", "In our tests on 16 gaps under 4 eV, HSE06 with the coupling was 0.2 eV narrower than measured on average, and it can be 1 eV narrower in an ionic crystal.", "Coordinates of k are in the reciprocal axes of the conventional cell."], "structure": {"cell": {"a": 6.366, "b": 6.04, "c": 7.019, "beta": 112.47}, "sites": [["K", "2e", 0.0643, 0.25, 0.2053], ["Bi", "2e", 0.3871, 0.25, 0.8162], ["Be", "2e", 0.7623, 0.25, 0.5331], ["F", "2e", 0.5327, 0.25, 0.5598], ["F", "2e", 0.9665, 0.25, 0.7429], ["F", "4f", 0.2224, 0.5446, 0.5942], ["F", "4f", 0.3147, 0.5057, 0.045]], "relaxed_in": "r²SCAN", "starting_structure": "a guess, made by putting other elements into another crystal's structure, and relaxing or resizing it with learned potentials"}, "values": {"band_gap_eV": 6.93, "gap_type": "indirect", "valence_top_at": "zone-boundary point k = (0, 0, 0.5)", "conduction_bottom_at": "zone-boundary point k = (0.5, 0, −0.5)", "least_direct_gap_eV": 7.04, "least_direct_gap_at": "zone-boundary point k = (0.5, 0, 0)", "band_gap_with_spin_orbit_eV": 5.88, "least_direct_gap_with_spin_orbit_eV": 5.94}, "ground_state": {"method": "r²SCAN", "program": "dft", "energy_above_hull_meV_per_atom": 0, "band_gap_eV": 6.02, "band_gap_with_spin_orbit_eV": 4.95, "magnetic_order": "none"}, "run_times": {"this_property": ["HSE06 single point with band energies, 2 runs (18 atoms): 10 s (20 k-points, bands at 3 k-points) and 13 s (3×3×3 k-mesh, bands at 11 k-points) on 16 vCPUs (AMD EPYC).", "HSE06+SOC single point with band energies (18 atoms, 20 k-points, bands at 3 k-points): 2.1 min on 16 vCPUs (Intel Xeon).", "Together these used 39 vCPU-minutes."]}}